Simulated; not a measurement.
{"material": "P-3m1 BaMg₂Bi₂(0001) on P6₃mc CdSe(10-10)", "family": "junctions of semiconductors and insulators", "design": {"substrate": "CdSe", "film": "BaMg2Bi2", "fit": 1}, "method": "One abrupt interface between two stoichiometric slabs in vacuum, at 0 K, with the film strained to the substrate. Indices are on the axes of each space group's standard setting. Each crystal was relaxed beforehand in r²SCAN+rVV10 in VASP. The learned potential PET-MAD ranked its faces and endings, and with D3 chose the arrangement, and but for magnetic metals and some other magnets set the film's thinning and inner displacements and each slab's far face, which DFT holds as they are. r²SCAN+rVV10 in our DFT code (PAW, 480 eV, dipole correction) relaxed up to 6 Å on each side of the interface, and the same atoms of each slab alone, for up to three pairs of endings. The values are those of the pair with the highest work of separation less the cost of its two cuts, which is the potential's less what the bare slabs gain in DFT. Band edges are those of the unstrained bulk crystals in HSE06, plus any spin–orbit shift, lined up by the atoms' potentials in each slab's middle, and followed to the interface along any field there. The spin–orbit shifts of BaMg₂Bi₂ are HSE06's own, on that build. They're how far the whole zone's edges move, against the mean potential, when the coupling is turned on. The spin–orbit shifts of CdSe are from r²SCAN in VASP.", "check_against_measurements": {"summary": "The valence offsets were compared with published measurements on 103 pairs, whatever face was measured, and the conduction offsets on 40, many of them derived from measured gaps. They were 0.91 and 0.93 eV off (root mean square). Half of the valence offsets were within 0.38 eV, but 19 missed by over 1 eV, and the worst by 3.9 eV. Sorted afterwards, those with a face that is said to be made neutral by a partly filled plane, or with a warning of a field, did no better than predicting no change, and those with a gap of over 6 eV were about 1.2 eV off. The work and the dipole are unchecked. About a fifth of the library was added after this comparison: most of its magnets, ordered alloys and semimetals, every crystal of over 24 atoms, and those with Pr, Nd or a noble gas.", "properties": {"valence offset": {"bar": "missed, with a mean error in a change of 0.92 eV, against a bar of 0.35 and 1.76 for predicting no change", "least_change_taken_as_resolved": "0.95 eV"}, "conduction offset": {"bar": "missed, with a mean error in a change of 0.70 eV, against a bar of 0.35 and 1.42 for predicting no change", "least_change_taken_as_resolved": "0.95 eV"}}}, "warnings": ["Nothing tests how far the two crystals would react in time, or whether this interface could be grown. Other faces, endings or oxygen contents can give very different values."], "caution": "Some of these results are doubtful; see the notes after them.", "substrate": {"formula": "CdSe", "space_group": "P6_3mc", "lattice_lengths_A": [4.328, 4.328, 7.049], "face": "(10-10)", "cells_in_the_ending": 1, "outer_planes_before_relaxing": "CdSe, CdSe at 1.2 Å", "on_the_relaxed_bare_face": "each element's outermost atom lies at a depth of 0.0 Å for Se and 0.8 Å for Cd", "hse06_gap_eV": 1.46, "r2scan_rvv10_gap_without_spin_orbit_coupling_eV": 1.08, "spin_orbit_coupling_included": true, "bare_ionisation_energy_eV": 6.23, "bare_electron_affinity_eV": 4.77}, "film": {"formula": "BaMg2Bi2", "space_group": "P-3m1", "lattice_lengths_A": [4.86, 4.86, 8.248], "face": "(0001)", "cells_in_the_ending": 1, "outer_planes_before_relaxing": "Mg, Bi at 0.9 Å", "on_the_relaxed_bare_face": "each element's outermost atom lies at a depth of 0.0 Å for Mg, 0.6 Å for Bi and 2.9 Å for Ba", "note": "The lattice lengths are the unstrained crystal's, and the bare levels the strained film's.", "hse06_gap_eV": 0.49, "r2scan_rvv10_gap_without_spin_orbit_coupling_eV": 1.05, "spin_orbit_coupling_included": true, "bare_ionisation_energy_eV": 3.49, "bare_electron_affinity_eV": 3.0}, "fit": "3 cells of BaMg₂Bi₂(0001) on 2 of CdSe(10-10), with [01-10] along [1-21-3], in 61.0 Å² and 93 atoms; the film is strained by +2.8% and −3.3% in the plane and +0.4% along its normal", "values": {"valence_offset_eV": 1.49, "conduction_offset_eV": 0.53, "work_of_separation_J_per_m2": 0.68, "shortest_distance_across_A": 2.58, "interface_dipole_eV": -1.25, "alignment": "a broken gap (type III), with the lower conduction edge in CdSe and the higher valence edge in BaMg₂Bi₂"}, "standard_errors": {}, "definitions": {"valence_offset_eV": "The film's valence edge less the substrate's.", "conduction_offset_eV": "The film's conduction edge less the substrate's.", "work_of_separation_J_per_m2": "The energy to part the interface into two relaxed slabs, with the film still strained.", "shortest_distance_across_A": "The shortest distance between an atom of the substrate and one of the film.", "interface_dipole_eV": "How far joining raises the film's levels against the substrate's, from where a common vacuum level puts them."}, "search": ["the learned potential PET-MAD, with D3's dispersion, relaxed 32 placings, and has a work of separation of 0.73 J/m² for this one", "CdSe ends, before relaxing and in one cell of its face, in CdSe, CdSe at 1.2 Å", "BaMg₂Bi₂ ends, before relaxing and in one cell of its face, in Mg, Bi at 0.9 Å"], "other_endings": [], "bonding": "shortest distance across 2.58 Å (Mg–Se, the film's atom first); contacts within 1.17 times their covalent radii and 0.7 Å of both atoms' shortest: Mg–Se 3.3 per nm² at 2.58–2.59 Å, Bi–Cd 3.3 per nm² at 2.98 Å, Mg–Cd 3.3 per nm² at 3.08–3.22 Å", "structure": {"cell_A": [[4.328, 7.049, 0.0], [-4.328, 7.049, 0.0], [0.0, 0.0, 60.48]], "symbols": "Cd Se Cd Se Cd Se Cd Se Cd Se Cd Se Cd Se Cd Se Cd Se Cd Se Cd Se Cd Se Cd Se Cd Se Cd Se Cd Se Cd Se Cd Se Cd Se Cd Se Cd Se Cd Se Cd Se Cd Se Mg Bi Ba Bi Mg Mg Bi Ba Bi Mg Mg Bi Ba Bi Mg Mg Bi Ba Bi Mg Mg Bi Ba Bi Mg Mg Bi Ba Bi Mg Mg Bi Ba Bi Mg Mg Bi Ba Bi Mg Mg Bi Ba Bi Mg", "substrate_atoms": 48, "positions_from_the_learned_potential_A": [[2.17, 6.54, 8.64], [2.16, 4.15, 7.8], [0.0, 3.52, 9.15], [0.0, 0.8, 9.27], [0.0, 14.05, 11.79], [-0.0, 11.4, 11.7], [-2.16, 10.57, 12.98], [-2.16, 7.92, 12.98], [2.16, 7.05, 15.48], [2.16, 4.39, 15.48], [0.0, 3.52, 16.73], [0.0, 0.87, 16.73], [-0.0, 14.1, 19.23], [-0.0, 11.44, 19.23], [-2.16, 10.57, 20.48], [-2.16, 7.92, 20.48], [2.16, 7.05, 22.97], [2.16, 4.39, 22.97], [0.01, 3.55, 24.24], [-0.01, 0.9, 24.15], [-4.24, 6.93, 26.56], [0.43, 11.39, 26.87], [2.34, 4.16, 27.93], [-2.39, 8.47, 27.61], [-2.16, 6.54, 8.64], [-2.16, 4.15, 7.8], [0.0, 10.57, 9.15], [0.0, 7.85, 9.27], [0.0, 7.0, 11.79], [-0.0, 4.35, 11.7], [2.16, 10.57, 12.98], [2.16, 7.92, 12.98], [-2.16, 7.05, 15.48], [-2.16, 4.39, 15.48], [0.0, 10.57, 16.73], [0.0, 7.92, 16.73], [-0.0, 7.05, 19.23], [-0.0, 4.39, 19.23], [2.16, 10.57, 20.48], [2.16, 7.92, 20.48], [-2.16, 7.05, 22.97], [-2.16, 4.39, 22.97], [0.01, 10.63, 24.29], [-0.02, 7.98, 24.15], [-0.4, 7.13, 26.6], [-0.02, 4.49, 26.74], [-1.68, 2.94, 28.06], [2.02, 7.48, 27.62], [-1.12, 11.6, 52.68], [-2.61, 4.55, 52.12], [-4.06, 6.91, 49.81], [-1.21, 11.61, 47.59], [-2.69, 4.56, 46.65], [-1.17, 11.61, 44.65], [-2.65, 4.56, 43.71], [-4.09, 6.91, 41.51], [-1.21, 11.61, 39.31], [-2.69, 4.56, 38.37], [-1.17, 11.61, 36.36], [-2.65, 4.56, 35.42], [-4.16, 6.92, 33.18], [-1.39, 11.56, 30.85], [-2.88, 4.74, 30.24], [-1.12, 6.9, 52.68], [1.72, 6.9, 52.12], [0.27, 9.26, 49.81], [-1.21, 6.91, 47.59], [1.64, 6.91, 46.65], [-1.17, 6.91, 44.65], [1.68, 6.91, 43.71], [0.24, 9.26, 41.51], [-1.21, 6.91, 39.31], [1.64, 6.91, 38.37], [-1.17, 6.91, 36.36], [1.68, 6.91, 35.42], [0.17, 9.26, 33.18], [-1.24, 6.82, 31.23], [1.53, 6.99, 30.11], [-1.12, 2.2, 52.68], [-2.61, 9.25, 52.12], [0.27, 4.56, 49.81], [-1.21, 2.21, 47.59], [-2.69, 9.25, 46.65], [-1.17, 2.21, 44.65], [-2.65, 9.26, 43.71], [0.24, 4.56, 41.51], [-1.21, 2.21, 39.31], [-2.69, 9.25, 38.37], [-1.17, 2.21, 36.36], [-2.65, 9.26, 35.42], [0.23, 4.54, 33.27], [-1.29, 2.33, 30.95], [-2.72, 8.94, 30.11]], "relaxed_positions_A": [[2.17, 6.54, 8.64], [2.16, 4.15, 7.8], [0.0, 3.52, 9.15], [0.0, 0.8, 9.27], [0.0, 14.05, 11.79], [-0.0, 11.4, 11.7], [-2.16, 10.57, 12.98], [-2.16, 7.92, 12.98], [2.16, 7.05, 15.48], [2.16, 4.39, 15.48], [0.0, 3.52, 16.73], [0.0, 0.87, 16.73], [0.0, 14.1, 19.23], [0.0, 11.44, 19.23], [-2.16, 10.57, 20.48], [-2.16, 7.92, 20.48], [2.16, 7.05, 22.97], [2.16, 4.39, 22.97], [0.0, 3.56, 24.26], [-0.01, 0.9, 24.13], [-4.22, 6.94, 26.55], [0.45, 11.39, 26.85], [2.37, 4.17, 27.94], [-2.38, 8.49, 27.59], [-2.16, 6.54, 8.64], [-2.16, 4.15, 7.8], [0.0, 10.57, 9.15], [0.0, 7.85, 9.27], [0.0, 7.0, 11.79], [-0.0, 4.35, 11.7], [2.16, 10.57, 12.98], [2.16, 7.92, 12.98], [-2.16, 7.05, 15.48], [-2.16, 4.39, 15.48], [0.0, 10.57, 16.73], [0.0, 7.92, 16.73], [0.0, 7.05, 19.23], [0.0, 4.39, 19.23], [2.16, 10.57, 20.48], [2.16, 7.92, 20.48], [-2.16, 7.05, 22.97], [-2.16, 4.39, 22.97], [0.01, 10.62, 24.29], [-0.02, 7.97, 24.14], [-0.4, 7.12, 26.61], [-0.01, 4.49, 26.75], [-1.69, 2.93, 28.04], [2.03, 7.46, 27.59], [-1.13, 11.61, 52.66], [-2.62, 4.56, 52.1], [-4.07, 6.91, 49.79], [-1.22, 11.61, 47.58], [-2.7, 4.56, 46.64], [-1.18, 11.61, 44.63], [-2.66, 4.56, 43.69], [-4.1, 6.91, 41.49], [-1.22, 11.61, 39.29], [-2.7, 4.56, 38.35], [-1.18, 11.61, 36.35], [-2.66, 4.56, 35.41], [-4.16, 6.92, 33.2], [-1.4, 11.56, 30.85], [-2.88, 4.74, 30.23], [-1.13, 6.91, 52.66], [1.71, 6.91, 52.1], [0.26, 9.26, 49.79], [-1.22, 6.91, 47.58], [1.63, 6.91, 46.64], [-1.18, 6.91, 44.63], [1.67, 6.91, 43.69], [0.22, 9.26, 41.49], [-1.22, 6.91, 39.29], [1.63, 6.91, 38.35], [-1.18, 6.91, 36.35], [1.67, 6.91, 35.41], [0.16, 9.27, 33.2], [-1.24, 6.83, 31.19], [1.52, 6.99, 30.09], [-1.13, 2.21, 52.66], [-2.62, 9.26, 52.1], [0.26, 4.56, 49.79], [-1.22, 2.21, 47.58], [-2.7, 9.26, 46.64], [-1.18, 2.21, 44.63], [-2.66, 9.26, 43.69], [0.22, 4.56, 41.49], [-1.22, 2.21, 39.29], [-2.7, 9.26, 38.35], [-1.18, 2.21, 36.35], [-2.66, 9.26, 35.41], [0.22, 4.55, 33.27], [-1.3, 2.33, 30.94], [-2.75, 8.96, 30.1]], "largest_force_eV_per_A": 0.033}, "notes_on_the_results": {"warnings": ["The gap is broken only by edges that were corrected afterwards, with no charge allowed to follow.", "The comparison with measurements had no search of the whole zone, and took every spin–orbit shift from r²SCAN, so it doesn't test how the edges of BaMg₂Bi₂ are found here."]}, "run_times": ["structure search with the learned potential PET-MAD and D3 (93 atoms): 110 s on 16 vCPUs (Intel Xeon).", "r²SCAN+rVV10 potentials and edges of a bulk crystal in our DFT code, 2 runs (4 to 5 atoms): 4 to 6 s each on 16 vCPUs (AMD EPYC).", "HSE06 band edges of a bulk crystal in our DFT code, 2 runs (4 to 5 atoms): 9 to 26 s each on 16 vCPUs (AMD EPYC, Intel Xeon).", "r²SCAN+rVV10 relaxation of a slab in our DFT code, 3 runs (45 to 93 atoms): 20 to 162 s each on 16 vCPUs (AMD EPYC, Intel Xeon).", "r²SCAN+rVV10 single point of a slab in our DFT code, 3 runs (45 to 93 atoms): 22 to 179 s each on 16 vCPUs (AMD EPYC).", "HSE06 band edges of CdSe, at listed points and over the zone, in our DFT code (4 atoms): 12 s on 16 vCPUs (Intel Xeon).", "HSE06 band edges of BaMg₂Bi₂, at listed points and over the zone, in our DFT code (5 atoms): 14 s on 16 vCPUs (Intel Xeon).", "HSE06 band edges of BaMg₂Bi₂ over the zone, without and with spin–orbit coupling, each started from r²SCAN, in our DFT code (5 atoms): 392 s on 16 vCPUs (Intel Xeon)."]}